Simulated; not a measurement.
{"formula": "InTa3(PO4)6", "space_group": "Pc", "property": "band gap", "method": {"name": "HSE06, without phonons or spin–orbit coupling, but for the values that name the coupling", "program": "dft"}, "notes": ["HSE06's band edges were sought on its k-mesh, at points where the ground state's bands lie at or near their edges, and where its own levels pointed to a narrower gap. So a place that symmetry doesn't fix is usually taken from those bands, and is only rough.", "The change that spin–orbit coupling makes to the gap is from HSE06 made self-consistent with it.", "Coordinates of k are in the reciprocal axes of the conventional cell."], "values": {"band_gap_eV": 5.47, "gap_type": "indirect", "valence_top_at": "near k = (0.3, 0, −0.75)", "conduction_bottom_at": "near k = (0.47, 0.5, −0.52)", "least_direct_gap_eV": 5.52, "least_direct_gap_at": "near k = (0.46, 0.5, −0.6)", "band_gap_with_spin_orbit_eV": 5.39, "least_direct_gap_with_spin_orbit_eV": 5.44}, "structure": {"cell": {"a": 8.687, "b": 8.8, "c": 14.916, "beta": 125.13}, "sites": [["In", "2a", 0.001, 0.2182, 0.0006], ["Ta", "2a", 0.2389, 0.2181, 0.7386], ["Ta", "2a", 0.5083, 0.2838, 0.5058], ["Ta", "2a", 0.7405, 0.2826, 0.2375], ["P", "2a", 0.1157, 0.1407, 0.4737], ["P", "2a", 0.3428, 0.3625, 0.9762], ["P", "2a", 0.408, 0.1379, 0.2642], ["P", "2a", 0.6198, 0.3673, 0.7635], ["P", "2a", 0.8351, 0.002, 0.6183], ["P", "2a", 0.9086, 0.4985, 0.6267], ["O", "2a", 0.0107, 0.1028, 0.6934], ["O", "2a", 0.0777, 0.0254, 0.9513], ["O", "2a", 0.093, 0.4069, 0.6904], ["O", "2a", 0.1752, 0.1877, 0.5888], ["O", "2a", 0.1828, 0.3672, -0.0126], ["O", "2a", 0.2259, 0.199, 0.1694], ["O", "2a", 0.2743, 0.1845, 0.4611], ["O", "2a", 0.3052, 0.2497, 0.8858], ["O", "2a", 0.3777, 0.4801, 0.4449], ["O", "2a", 0.3901, 0.0306, 0.7855], ["O", "2a", 0.4604, 0.3361, 0.7778], ["O", "2a", 0.4712, 0.2278, 0.3691], ["O", "2a", 0.537, 0.3376, 0.6422], ["O", "2a", 0.5296, 0.3125, 0.0828], ["O", "2a", 0.5705, 0.1505, 0.2503], ["O", "2a", 0.6566, 0.0978, 0.5746], ["O", "2a", 0.663, 0.4603, 0.2832], ["O", "2a", 0.7475, 0.3828, 0.5623], ["O", "2a", 0.7874, 0.2684, 0.8351], ["O", "2a", 0.8341, 0.0651, 0.0259], ["O", "2a", 0.8343, 0.1182, 0.1937], ["O", "2a", 0.8972, 0.3928, 0.0469], ["O", "2a", 0.8896, 0.4255, 0.2134], ["O", "2a", 0.9443, 0.2404, 0.3903]], "relaxed_in": "r²SCAN", "starting_structure": "a guess, made by putting other elements into another crystal's structure, and relaxing or resizing it with learned potentials"}, "ground_state": {"method": "r²SCAN", "program": "dft", "energy_above_hull_meV_per_atom": 0, "band_gap_eV": 4.31, "band_gap_with_spin_orbit_eV": 4.22, "magnetic_order": "none"}, "notes_on_the_results": {"on_the_method": {"known_error": "In our tests on 35 oxides of early transition metals to which it gave over 4 eV, HSE06's gap was always wider than the measured one, mostly an edge of absorption, by 1.0 eV on average."}}, "run_times": {"this_property": ["HSE06 single point with band energies, 2 runs (68 atoms): 96 s (4 k-points, bands at 3 k-points) and 2.1 min (8 k-points, bands at 8 k-points) on 32 vCPUs (Intel Xeon).", "HSE06+SOC single point with band energies (68 atoms, 4 k-points, bands at 3 k-points): 3.8 min on 32 vCPUs (AMD EPYC).", "Together these used 4.0 vCPU-hours."]}}